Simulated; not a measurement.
{"formula": "AgGaP2S6", "space_group": "Pbca", "property": "orbital make-up of the electronic states", "method": {"name": "r²SCAN+rVV10, with Löwdin's projections of the states", "program": "our DFT code", "known_error": "In our tests on 61 crystals, our DFT code and VASP agreed within 0.05 eV on a centre and 1 point on a share nine times in ten, but another choice of orbitals often changes a share by 10 to 60% of itself, and typically moves a centre by 0.1 eV, or by 0.3 for an early metal's d and 0.7 for a metal's p."}, "notes": ["Our DFT code projects the states on free atoms' orbitals, made orthogonal by Löwdin's method, and our own script averages over energy, so counts and shares are approximate.", "A shell's centre is the mean energy of the middle 80% of its filled states, over all its element's atoms, and its marks are the means around their 10% and 90% points. Its count includes its share of the bonds, so a formally empty shell has one too.", "The shares of the highest filled and the lowest empty state are means over any states that are degenerate with them. Those within 0.3 eV can differ, since a flatter band nearby can outweigh that state.", "The rest of the states lies in shells that aren't named, such as most elements' outer s, or in no orbital, as between the atoms. At the lowest empty state it is so large that the named shells are a poor description. Most metals' empty p shells aren't projected on, so their neighbours' counts and shares take in part of that weight.", "The remaining notes are on the crystal's structure and ground state.", "r²SCAN+rVV10 puts Cu's and Ag's filled d levels too high, so such a compound's gap is typically 0.6 to 1.1 eV too narrow, and can close."], "values": {"filled_shells": {"Ag 4d": {"electrons_per_atom": 9.8, "centre_eV": -2.72, "lower_mark_eV": -4.0, "upper_mark_eV": -1.0}, "Ga 4s": {"electrons_per_atom": 1.0, "centre_eV": -8.01, "lower_mark_eV": -14.4, "upper_mark_eV": -4.2}, "Ga 4p": {"electrons_per_atom": 1.7, "centre_eV": null, "lower_mark_eV": null, "upper_mark_eV": -2.1}, "P 3p": {"electrons_per_atom": 2.9, "centre_eV": null, "lower_mark_eV": null, "upper_mark_eV": -2.7}, "S 3p": {"electrons_per_atom": 4.5, "centre_eV": -2.9, "lower_mark_eV": -6.5, "upper_mark_eV": -0.6}}, "shares_within_0.3_eV_of_the_valence_band_top_percent": {"S 3p": 69, "Ag 4d": 24, "P 3p": 2, "the rest": 4}, "shares_within_0.3_eV_of_the_conduction_band_bottom_percent": {"S 3p": 32, "P 3p": 17, "Ga 4s": 13, "Ga 4p": 5, "the rest": 33}, "shares_of_the_highest_filled_state_percent": {"S 3p": 67, "Ag 4d": 25, "P 3p": 3, "the rest": 3}, "shares_of_the_lowest_empty_state_percent": {"Ga 4s": 27, "S 3p": 23, "P 3p": 8, "Ga 4p": 1, "Ag 4d": 1, "the rest": 41}}, "structure": {"cell": {"a": 7.222, "b": 11.534, "c": 21.691}, "sites": [["Ag", "8c", 0.1818, 0.1197, 0.0202], ["Ga", "8c", 0.2294, 0.6398, 0.8423], ["P", "8c", 0.0388, 0.5947, 0.3428], ["P", "8c", 0.2357, 0.1241, 0.4142], ["S", "8c", 0.0215, 0.2429, 0.6918], ["S", "8c", 0.0479, 0.2287, 0.3704], ["S", "8c", 0.124, 0.5388, 0.9287], ["S", "8c", 0.1594, 0.6833, 0.4932], ["S", "8c", 0.1727, 0.0124, 0.1199], ["S", "8c", 0.1747, 0.4997, 0.2757]], "relaxed_in": "r²SCAN+rVV10", "starting_structure": "a guess, made by putting other elements into another crystal's structure, and relaxing or resizing it with learned potentials"}, "ground_state": {"method": "r²SCAN+rVV10", "program": "our DFT code", "energy_above_hull_meV_per_atom": 0, "magnetic_order": "none"}, "notes_on_the_results": {"notes": ["Part of Ga 4p lies far down, among the s bands, which pull its lower mark down to −14.8 eV, and can pull its centre too, which comes out at −6.65 eV, so neither is given as a value.", "Part of P 3p lies far down, among the s bands, which pull its lower mark down to −13.6 eV, and can pull its centre too, which comes out at −7.28 eV, so neither is given as a value.", "Energies are from the valence-band top, and states are counted down to −12 eV, or −17 for Ga 4s, Ga 4p, P 3p and S 3p. A shell may have gaps between its marks, so its centre is a mean and needn't be a level. Weight in a distant band can pull a mark far out, and the centre too."]}, "run_times": {"this_property": ["Our DFT code, r²SCAN+rVV10 single point with density of states (80 atoms, 36 k-points, 120-point k-mesh for the density of states): 14 min on 16 vCPUs (Intel Xeon)."]}}